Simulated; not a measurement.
{"film": "amorphous InGaZnO₄ of low density (5.53 g/cm³)", "defect": "one Cl in place of an O", "series": "Cl atoms in place of O in amorphous InGaZnO₄ of low density (5.53 g/cm³), from site to site", "method": "Plane-wave PAW DFT in our DFT code, at the one k-point (¼, ¼, ¼) and at the film's own fixed lattice. r²SCAN found the structures, with the middle of a smooth cutoff at 330 eV in the searches and then at 540 eV. HSE06, DD-PBE0 and HISS are single points at those structures, at 510 eV. DD-PBE0 has 1/ε∞ = 0.292 of exact exchange, by the film's calculated ε∞, and HISS is a double range-separated hybrid. An even number of electrons was relaxed without spin, and then tested for a lower magnetic state in r²SCAN, but not in the hybrids. \"HSE06, relaxed\" is no single point, but has each structure converged again in HSE06. At each charge DFT relaxed starting structures about the site. Where a first round of those gave a form of the wanted sort, with an even number of electrons, a learned potential proposed more. The lowest form of that sort was taken, which needn't be the lowest in the cell. Where hops were searched, it then settled, step by step, into any lower minimum that it reaches with its charge kept, either over less than 0.2 eV or, if that minimum is no hop away, by a way no higher than its lowest hop. The film wasn't annealed about it. At +1 it's the ion Cl⁻ at the chosen O's site, or within 2.5 Å of it. At −1, r²SCAN searched for a form that traps two further electrons on metals, of which one lies within 4.2 Å of that site or of the ion. Where there is none, or the level (+1/−1) lies over the conduction edge, it's a shallow donor as far as this search shows, and any such trap is at most metastable. Its starts had the ion at or beside its site, so that form and level are for an ion that has had no time to diffuse away. Parting into a neutral vacancy and a distant ion is often lower, and is estimated apart, where both were calculated. That adds the vacancy's formation energy to that of the added ion that is its cell's lowest in r²SCAN, with no interaction or barrier. Charge 0 wasn't searched, since all three traps of one electron that we tested gave it to the band in a larger cell. A hop moves the defect by over 1.5 Å, or changes which anions are bonded to each other. It keeps its charge all the way, and in r²SCAN has a barrier back of at least 0.15 eV. Ways on which the charge leaves for a band weren't aimed at, and don't count. A move of under 2.5 Å counts only if the ion both loses a metal and gains one. Changing places with an O was hardly searched. A hop may only cross the void that it's in, and leaving that can take several times as much, so the lowest doesn't show how mobile it is. Its hops were aimed at places between the film's atoms. Most leave its own site vacant, though an O may move in. Those by way of a second vacancy, which may be far lower, weren't searched. A hop's barrier is r²SCAN's highest saddle over the start, with no zero-point energy or correction for images. Where it has several, those within 0.1 eV of that one were tested too, and some lower ones, as where its prefactor is large. Its rate adds the waiting time over any of them that lengthens the wait by a quarter or more in some method. An untested one may still be the slowest. A rate is along that one way, and counts no time in any minimum but the start. A hop's end may fall further. A single hop may be undone, so these aren't the activation energies of diffusion. Climbing-image nudged elastic bands (NEBs) ran towards the likeliest neighbouring minima. A saddle was sought at each hump, and any that converged was relaxed down both sides, until saddles, or NEBs with no hump, joined the two ends, or a few rounds had run. The lowest hops found are given, with each sort of end in turn. Rates are from harmonic transition-state theory with quantum modes and no thermal expansion, times Skodje and Truhlar's tunnelling factor for a parabolic barrier. A prefactor is one saddle's rate divided by exp(−barrier/kT), so it includes the zero-point energy, which the barrier leaves out. Every method's rate has r²SCAN's prefactor, in which any other mode within 15 cm⁻¹ of zero counts as 15. The modes are the whole cell's, at the lower cutoff. Structures and charges are r²SCAN's. A way that was still unjoined after a few rounds of NEBs was dropped, unless those put it under every joined hop, in which case more were run. In, Ga and Zn count as bonded to O, F or N within 2.65, 2.35 and 2.5 Å, and to Cl within 0.35 more. Two anions are bonded within 2.1 Å, or 2.3 with Cl. A metal's count of O leaves out an added O₂. Its bond to O is broken or made if it passes that length by 0.15 Å on both sides.", "film's_making": "The film is modelled by 8 cubic, periodic and stoichiometric cells of 168 atoms, with no surface and no hydrogen of their own. A learned potential cooled each from a melt, at 10 K/ps from 1,900 to 700 K, in a swollen box that it then released, which left it less dense, with wider voids. r²SCAN relaxed the cells to zero pressure, though a cube keeps a shear stress of about 1 GPa, and aged them: it put a vacancy (neutral, and +2) or a proton at each O, or a hydride beside each metal atom, relaxed, undid that and relaxed again, and kept any form that was over 0.04 eV lower with no O–O or metal–metal bond. A wider search can still find lower ones. A sputtered or ALD film isn't made so, and its structure may differ.", "known_errors": "At 14 sites of seven such defects in two compositions, r²SCAN's search was repeated with about twice the starts and paths. Two, of F and Cl in an O's place, found lower starts and hadn't ended. Of the others' 14 lowest barriers, eight stayed within 0.05 eV, and six fell, by 3 to 23%, so a lower hop is often missed. Converged again in cells four times as large, in r²SCAN at the lower cutoff, 13 barriers moved by 0.06 eV (root mean square; 4% of their mean), and one of them by about 20%. Another, which moves 26 atoms, didn't converge there. At the same structures, 94 r²SCAN barriers, none of them O₂'s, differed in VASP by 0.05 eV (root mean square; 4% of their mean), and the oxide ion's by 9%. Against the RPA at the same structures, 131 barriers of F, Cl, N₂ and the oxide ion differed by 8% in r²SCAN, 4% in HSE06, 5% in DD-PBE0 and 14% in HISS (root mean squares, over their mean of 1.3 eV). These defects' prefactors weren't tested, and nor was the harmonic approximation.", "lab_check": "We know of no measured barrier or rate that is surely this defect's, so these values are unchecked.", "cell": {"atoms": "In24 Ga24 Zn24 O96", "side_Å": 13.13, "film's_density_g/cm³": 5.53}, "site": "cell 3, site 116 (InGaZn), an O that was chosen at random, apart from its cell's others, though its defect then led to a lower form of the cell", "charges": [{"charge": "+1", "start": {"it_is": "a chloride ion", "its_anions": [{"atom": "Cl", "its_metals_(and_how_many_O_each_has)": "Ga at 2.33 Å (3 O), In at 2.60 Å (4 O)", "Bader_charge_e": -0.64}]}, "search": "36 relaxations at neighbouring places, 9 NEBs and 7 saddles, some of which may be the same", "hops": [{"hop": "Cl moves to another place", "its_move_Å": 2.21, "its_metals": {"kept": "none", "lost": "InGa", "gained": "Zn2"}, "from_its_site_at_the_start_and_the_end_Å": [0.9, 3.0], "an_O_ends_within_1_Å_of_where_it_was": false, "saddles_on_the_way": 2, "at_the_highest": "a rearrangement on the way", "film's_change": {"furthest_move": "Cl by 2.21 Å", "move_over_0.5_Å": "1 Cl, 8 Zn, 9 O and 1 Ga", "bonds_broken": "1 Ga–O and 5 Zn–O", "bonds_made": "2 Ga–O and 8 Zn–O"}, "saddle": {"its_unstable_mode_moves_most": "Zn", "its_anions": [{"atom": "Cl", "its_metals_(and_how_many_O_each_has)": "Zn at 2.31 Å (3 O), Zn at 2.61 Å (4 O)", "Bader_charge_e": -0.67}], "atoms_within_3.5_Å_of_the_moving_Cl_xyz": "Cl 0.00 0.00 0.00; Zn 2.16 0.81 -0.14; Zn 1.37 -2.21 -0.24; Zn -0.23 2.38 -1.81; O 3.01 -1.04 -0.21; O 2.19 2.44 0.76; O 0.39 -3.29 1.00; O -2.80 1.52 1.43", "imaginary_wavenumber_cm⁻¹": 59}, "end": {"it_is": "a chloride ion", "its_anions": [{"atom": "Cl", "its_metals_(and_how_many_O_each_has)": "Zn at 2.34 Å (3 O), Zn at 2.42 Å (3 O)", "Bader_charge_e": -0.65}]}, "end_over_the_start_eV": {"r²SCAN": 0.83, "HSE06": 0.81, "DD-PBE0": 0.88, "HISS": 1.12, "HSE06, relaxed": 0.81}, "barrier_eV": {"r²SCAN": 0.98, "HSE06": 1.0, "DD-PBE0": 1.08, "HISS": 1.31, "HSE06, relaxed": 1.01}, "barrier's_range_across_methods": {"eV": 0.32, "percent_of_their_mean": 30}, "zero-point_change_eV": -0.1, "rates": {"100 °C": {"prefactor_THz": 330.0, "log10_of_the_rate_per_second": {"r²SCAN": 1.3, "HSE06": 1.0, "DD-PBE0": 0.0, "HISS": -3.1, "HSE06, relaxed": 0.9}, "range_in_decades": 4.4}, "250 °C": {"prefactor_THz": 220.0, "log10_of_the_rate_per_second": {"r²SCAN": 4.9, "HSE06": 4.7, "DD-PBE0": 4.0, "HISS": 1.8, "HSE06, relaxed": 4.6}, "range_in_decades": 3.1}, "400 °C": {"prefactor_THz": 190.0, "log10_of_the_rate_per_second": {"r²SCAN": 6.9, "HSE06": 6.8, "DD-PBE0": 6.2, "HISS": 4.5, "HSE06, relaxed": 6.7}, "range_in_decades": 2.4}}, "notes": ["Much of the cell rearranges on the way, so its barrier and prefactor may depend strongly on the cell's size."]}], "barriers_of_the_other_hops_that_were_found,_in_r²SCAN_at_the_lower_cutoff_eV": [2.42, 2.6], "notes": ["While its hops were searched, it settled 0.19 eV under the first search's lowest form, in r²SCAN, and they start from there."]}], "note_on_the_runs": "A run of rough relaxations has up to four, with the time of all and the steps of the longest.", "run_times": ["rough r²SCAN relaxations of a search, in our DFT code, 10 runs (168 atoms): 612 to 3,300 s each on 4 vCPUs (AMD EPYC, Intel Xeon).", "rough r²SCAN bands, with their saddles and descents, in our DFT code, 9 runs (168 atoms): 258 to 3,196 s each on 4 vCPUs (AMD EPYC, Intel Xeon).", "r²SCAN saddle search and single point, in our DFT code (168 atoms): 364 s on 8 vCPUs (AMD EPYC 9755).", "single points in HSE06, DD-PBE0, HISS, with the search for lower states, in our DFT code, 2 runs (168 atoms): 51 to 52 s each on one H100.", "HSE06 saddle search and single point, in our DFT code (168 atoms): 30 s on one H100.", "r²SCAN relaxation and single point, in our DFT code (168 atoms): 343 s on 8 vCPUs (AMD EPYC 9755).", "HSE06 relaxation and single point, in our DFT code (168 atoms): 27 s on one H100.", "the whole cell's rough r²SCAN force constants, by finite differences, in our DFT code, 2 runs (168 atoms): 176 to 199 s each on one H100."]}